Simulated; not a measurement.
{"material": "Pnma HfSi(001) on Fm-3m CaF₂(111)", "family": "metals on semiconductors and insulators", "design": {"substrate": "CaF2", "film": "HfSi", "fit": 1}, "method": "One abrupt interface between two stoichiometric slabs in vacuum, at 0 K, with the film strained to the substrate. Each crystal was relaxed beforehand in r²SCAN+rVV10 in VASP. The learned potential PET-MAD ranked its faces and endings, and with D3 chose the arrangement, and but for a ferromagnet set the film's thinning and inner displacements and each slab's far face, which DFT holds as they are. r²SCAN+rVV10 in our DFT code (PAW, 480 eV, dipole correction) relaxed up to 6 Å on each side of the interface, and the same atoms of each slab alone, for up to three pairs of endings. The values are those of the pair with the highest work of separation less what its two cuts cost in the potential. Band edges are those of the unstrained bulk crystals in HSE06, plus any spin–orbit shift from r²SCAN in VASP, lined up by the atoms' potentials in each slab's middle, and followed to the interface along any field there.", "check_against_measurements": {"summary": "The barriers were compared with published measurements on 249 pairs, whatever face was measured and with a pair's two barriers related by its measured gap, and were 0.45 eV off for electrons and 0.53 for holes (root mean square), with the largest misses on wide gaps. Their differences between two substrates under one metal beat predicting none, though for electrons only narrowly without the gaps of over 5 eV, but those between two metals on one substrate didn't: they were 0.44 eV off against 0.38, though 70% of those measured at 0.2 eV or more had the right sign. The works were compared with those of 62 pairs, mostly from liquid drops on ceramics or glass and then raised by 28% (the median by which the solid metals' calculated surface energies exceed their liquids' measured surface tensions), and were 0.76 J/m² too high on average, most of all on nitrides, SiC and diamond, and their differences were worse than predicting none (1.04 against 0.54 J/m²). The dipole is unchecked. Where two metals' barriers were calculated to differ by 0.65 eV or more, the measured difference was typically a third of that, so a ranking of metals is the calculation's, and may not hold in real contacts. The 25 electron barriers that were calculated at 0.6 eV or less, with 1.5 eV or more for holes, were 0.5 eV too low on average. About a fifth of the library was added after this comparison: most of its magnets, ordered alloys and semimetals, every crystal of over 24 atoms, and those with Pr, Nd or a noble gas. Eleven electron barriers with those metals, seven of them Cr's, were then 0.77 eV off, or 0.43 without Cr on BN, which was 2.2 eV too low. Three more were stopped unfinished.", "properties": {"electron barrier": {"bar": "missed, with an error in a change of substrate of 0.63 eV, against a bar of 0.40 and 1.31 for predicting no change", "least_change_taken_as_resolved": "0.65 eV"}, "hole barrier": {"bar": "missed, with an error in a change of substrate of 0.80 eV, against a bar of 0.40 and 1.71 for predicting no change", "least_change_taken_as_resolved": "0.8 eV"}}, "failed": {"a barrier's change between two metals on one substrate": "an error of 0.44 eV, against a bar of 0.40 and 0.38 for predicting no change", "work of separation": "an error in a change of 1.04 J/m², against a bar of 0.45 and 0.54 for predicting no change"}}, "known_limit": "Against measurements of liquid metals on crystals with a gap, this method's works of separation did worse than predicting no change. They are those of ideal, clean faces, and can be many times the measured ones, above all on diamond, SiC and nitrides. Our DFT code often warns that a k-mesh, which is shifted off Γ, lacks the crystal's symmetry. For 107 bulk crystals with that warning, the HSE06 gaps were within 0.1 eV of VASP's. Its effect on the slabs is untested.", "warnings": ["Nothing tests whether the two crystals would react, or whether this interface could be grown. Other faces, endings or oxygen contents can give very different values."], "substrate": {"formula": "CaF2", "space_group": "Fm-3m", "lattice_lengths_A": [5.427, 5.427, 5.427], "face": "(111)", "cells_in_the_ending": 1, "outer_planes_before_relaxing": "F, Ca at 0.8 Å, F at 1.6 Å", "hse06_gap_eV": 9.49, "spin_orbit_coupling_included": false, "bare_ionisation_energy_eV": 9.65, "bare_electron_affinity_eV": 0.16}, "film": {"formula": "HfSi", "space_group": "Pnma", "lattice_lengths_A": [6.853, 3.761, 5.218], "face": "(001)", "cells_in_the_ending": 1, "outer_planes_before_relaxing": "HfSi, HfSi at 1.3 Å, HfSi at 2.6 Å", "bare_work_function_eV": 3.77}, "fit": "1 cell of HfSi(001) on 2 of CaF₂(111), with [010] along [10-1], in 25.5 Å² and 56 atoms; the film is strained by +2.0% and −3.0% in the plane and +0.1% along its normal", "values": {"electron_barrier_eV": 2.75, "hole_barrier_eV": 6.74, "work_of_separation_J_per_m2": 1.04, "shortest_distance_across_A": 2.14, "interface_dipole_eV": 0.86}, "standard_errors": {}, "definitions": {"electron_barrier_eV": "The substrate's conduction edge less the Fermi level.", "hole_barrier_eV": "The Fermi level less the substrate's valence edge.", "work_of_separation_J_per_m2": "The energy to part the interface into two relaxed slabs, with the film still strained.", "shortest_distance_across_A": "The shortest distance between an atom of the substrate and one of the film.", "interface_dipole_eV": "How far joining raises the film's levels against the substrate's, from where a common vacuum level puts them."}, "search": ["the learned potential PET-MAD, with D3's dispersion, relaxed 32 placings, and has a work of separation of 1.34 J/m² for this one", "CaF₂ ends, before relaxing and in one cell of its face, in F, Ca at 0.8 Å, F at 1.6 Å", "HfSi ends, before relaxing and in one cell of its face, in HfSi, HfSi at 1.3 Å, HfSi at 2.6 Å"], "other_endings": [], "bonding": "shortest distance across 2.14 Å (Hf–F, the film's atom first); contacts within 1.17 times their covalent radii and 0.7 Å of both atoms' shortest: Hf–F 3.9 per nm² at 2.14 Å, Si–Ca 3.9 per nm² at 3.21 Å", "structure": {"cell_A": [[3.837, 0.0, 0.0], [0.0, 6.647, 0.0], [0.0, 0.0, 44.8]], "symbols": "F Ca F F Ca F F Ca F F Ca F F Ca F F Ca F F Ca F F Ca F F Ca F F Ca F F Ca F F Ca F Hf Si Si Hf Hf Si Si Hf Hf Si Si Hf Hf Si Si Hf Hf Si Si Hf", "substrate_atoms": 36, "positions_from_the_learned_potential_A": [[0.0, 0.0, 6.76], [1.92, 1.11, 7.56], [0.0, 2.22, 8.35], [1.92, 1.11, 9.9], [3.83, 2.21, 10.68], [0.0, 6.64, 11.47], [0.0, 2.22, 13.04], [0.0, 0.0, 13.82], [1.92, 1.11, 14.61], [0.0, 0.0, 16.17], [1.92, 1.11, 16.96], [0.0, 2.22, 17.74], [1.92, 1.09, 19.35], [3.84, 2.23, 20.04], [3.83, 0.03, 20.93], [3.83, 2.34, 22.52], [3.84, 0.06, 23.17], [1.92, 1.04, 23.83], [1.92, 3.33, 6.76], [0.0, 4.43, 7.56], [1.92, 5.54, 8.35], [0.0, 4.43, 9.9], [1.92, 5.54, 10.68], [1.92, 3.32, 11.47], [1.92, 5.54, 13.04], [1.92, 3.32, 13.82], [0.0, 4.43, 14.61], [1.92, 3.32, 16.17], [0.0, 4.43, 16.96], [1.92, 5.54, 17.74], [3.84, 4.45, 19.36], [1.92, 5.53, 20.06], [1.92, 3.29, 20.9], [1.91, 5.43, 22.49], [1.92, 3.27, 23.23], [3.83, 4.61, 24.32], [3.82, 0.9, 37.94], [1.9, 5.79, 38.04], [1.9, 2.54, 36.99], [3.82, 4.42, 36.81], [1.9, 0.08, 35.44], [3.82, 1.96, 35.42], [3.82, 5.26, 34.23], [1.9, 3.39, 34.2], [3.82, 1.06, 32.86], [1.9, 5.83, 32.8], [1.9, 2.51, 31.64], [3.82, 4.38, 31.58], [1.9, 0.06, 30.23], [3.82, 1.94, 30.22], [3.82, 5.27, 28.99], [1.9, 3.4, 29.03], [3.82, 1.1, 27.67], [1.91, 5.85, 27.48], [1.91, 2.47, 26.44], [3.82, 4.26, 26.41]], "relaxed_positions_A": [[0.0, 0.0, 6.76], [1.92, 1.11, 7.56], [0.0, 2.22, 8.35], [1.92, 1.11, 9.9], [3.83, 2.21, 10.68], [0.0, 6.64, 11.47], [0.0, 2.22, 13.04], [0.0, 0.0, 13.82], [1.92, 1.11, 14.61], [0.0, 0.0, 16.17], [1.92, 1.11, 16.96], [0.0, 2.22, 17.74], [1.92, 1.08, 19.3], [3.84, 2.23, 20.08], [3.84, 0.03, 20.91], [3.84, 2.37, 22.44], [3.84, 0.04, 23.18], [1.92, 1.04, 23.67], [1.92, 3.33, 6.76], [0.0, 4.43, 7.56], [1.92, 5.54, 8.35], [0.0, 4.43, 9.9], [1.92, 5.54, 10.68], [1.92, 3.32, 11.47], [1.92, 5.54, 13.04], [1.92, 3.32, 13.82], [0.0, 4.43, 14.61], [1.92, 3.32, 16.17], [0.0, 4.43, 16.96], [1.92, 5.54, 17.74], [3.84, 4.45, 19.31], [1.92, 5.53, 20.1], [1.92, 3.29, 20.82], [1.92, 5.41, 22.43], [1.92, 3.28, 23.25], [3.83, 4.57, 24.23], [3.83, 0.94, 37.89], [1.91, 5.83, 38.0], [1.91, 2.58, 36.95], [3.83, 4.46, 36.76], [1.91, 0.12, 35.39], [3.83, 2.0, 35.38], [3.83, 5.3, 34.19], [1.91, 3.43, 34.15], [3.83, 1.1, 32.82], [1.91, 5.87, 32.76], [1.91, 2.55, 31.6], [3.83, 4.42, 31.54], [1.91, 0.09, 30.15], [3.83, 1.96, 30.16], [3.83, 5.3, 28.94], [1.91, 3.44, 28.95], [3.83, 1.13, 27.62], [1.91, 5.86, 27.34], [1.91, 2.47, 26.36], [3.83, 4.24, 26.35]], "largest_force_eV_per_A": 0.026}, "run_times": ["structure search with the learned potential PET-MAD and D3 (56 atoms): 141 s on 16 vCPUs (AMD EPYC).", "r²SCAN+rVV10 potentials and edges of a bulk crystal in our DFT code (3 atoms): 9 s on 16 vCPUs (Intel Xeon).", "HSE06 band edges of a bulk crystal in our DFT code (3 atoms): 5 s on 16 vCPUs (Intel Xeon).", "r²SCAN+rVV10 relaxation of a slab in our DFT code, 3 runs (20 to 56 atoms): 23 to 295 s each on 16 vCPUs (AMD EPYC, Intel Xeon).", "r²SCAN+rVV10 single point of a slab in our DFT code, 3 runs (20 to 56 atoms): 37 to 127 s each on 16 vCPUs (AMD EPYC, Intel Xeon)."]}